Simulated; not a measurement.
{"material": "amorphous Si₆₄Y₃₆ oxynitride with 7% N", "family": "silicate, aluminate and oxynitride glasses", "design": {"Al": 0, "Mg": 0, "Sr": 0, "La": 0, "Y": 36, "Sc": 0, "Ta": 0, "Ti": 0, "nitrogen": 7}, "nominal_atomic_percent": {"Si": 23.2, "Y": 13.05, "O": 59.28, "N": 4.46}, "method": "One small cell of this glass, which a learned potential quenched from the melt. r²SCAN in the DFT code relaxed the atoms without spin, in a cell whose volume the potential had set, and HSE06 was run on the result. A gap lies between a cell's highest filled and lowest empty levels at Γ, so tail and defect states count. The formation energy is from the elements' crystals and O₂ and N₂ molecules, with no correction. The quench is many orders of magnitude faster than any real melt's, and the glass has no hydrogen or pores, so a deposited film may be denser or lighter. This composition may crystallise, unmix or lose nitrogen when it is really melted.", "check_against_measurements": "None of these values has been checked against measurements.", "atoms_in_the_cell": {"N": 4, "O": 47, "Si": 19, "Y": 10}, "shows_crystalline_order": false, "formation_energy_ev_per_atom": -3.028, "r2scan_gap_ev": 3.868, "hse06_gap_ev": 4.809, "relaxation": {"converged": true, "steps": 7, "energy_change_ev": -0.12, "largest_force_left_ev_per_angstrom": 0.058}, "structure_from_the_learned_potential": {"cubic_cell_side_angstrom": 10.316, "positions_angstrom": {"N": [[2.102, 1.979, 6.073], [1.799, 0.767, 0.939], [9.587, 9.091, 2.922], [10.178, 2.662, 0.342]], "O": [[2.607, 3.296, 0.363], [1.65, 8.744, 9.89], [8.657, 1.713, 2.429], [3.356, 8.982, 1.624], [3.929, 10.106, 9.641], [3.878, 2.06, 3.9], [3.215, 6.784, 9.106], [6.394, 9.75, 9.042], [5.635, 10.284, 1.215], [5.875, 1.884, 9.521], [0.403, 6.184, 0.919], [4.113, 2.051, 7.765], [0.153, 8.116, 5.484], [5.472, 3.242, 2.244], [4.146, 0.056, 5.504], [1.568, 4.33, 4.987], [0.494, 7.043, 8.362], [6.865, 5.764, 6.399], [7.248, 3.16, 7.44], [5.793, 8.676, 6.29], [8.572, 0.956, 8.237], [2.521, 4.128, 7.844], [6.304, 3.017, 4.752], [2.061, 0.117, 4.143], [2.117, 5.303, 2.708], [9.968, 4.126, 2.57], [8.595, 8.548, 8.378], [4.229, 4.587, 4.222], [1.517, 1.885, 8.72], [6.896, 0.23, 4.627], [2.673, 8.502, 7.422], [8.392, 5.171, 8.38], [5.683, 5.256, 0.626], [10.234, 2.034, 4.477], [9.928, 3.298, 6.559], [8.157, 7.501, 4.785], [6.779, 5.409, 3.018], [5.273, 7.824, 0.348], [8.489, 9.862, 0.283], [6.182, 6.457, 8.745], [5.727, 8.4, 2.966], [5.442, 4.137, 8.255], [6.171, 1.105, 6.856], [7.788, 7.004, 0.633], [7.798, 3.782, 1.042], [10.259, 6.482, 3.526], [3.107, 6.672, 4.819]], "Si": [[2.575, 2.552, 7.622], [6.513, 4.419, 1.811], [8.098, 9.959, 9.014], [5.725, 2.43, 7.914], [5.785, 10.226, 5.781], [5.436, 0.412, 9.952], [0.794, 2.965, 5.485], [9.59, 7.867, 4.077], [2.706, 5.218, 4.223], [3.049, 1.147, 4.923], [4.944, 8.781, 1.646], [1.474, 2.192, 0.077], [5.032, 3.21, 3.818], [0.511, 5.512, 2.356], [2.628, 9.8, 0.378], [6.384, 6.632, 0.052], [9.167, 3.062, 1.61], [6.855, 4.964, 7.803], [1.935, 7.667, 8.63]], "Y": [[0.433, 0.675, 2.756], [4.833, 8.207, 8.202], [7.615, 10.009, 2.519], [6.13, 6.697, 4.556], [9.687, 7.841, 0.111], [2.254, 8.541, 5.31], [3.67, 4.708, 9.565], [8.994, 6.989, 6.954], [9.279, 3.04, 8.617], [8.014, 2.09, 5.537]]}}, "structure_relaxed_by_dft": {"cubic_cell_side_angstrom": 10.316, "positions_angstrom": {"N": [[2.124, 2.05, 6.078], [1.805, 0.747, 0.932], [9.584, 9.121, 2.933], [10.164, 2.6, 0.364]], "O": [[2.586, 3.281, 0.377], [1.641, 8.741, 9.87], [8.652, 1.724, 2.474], [3.361, 8.941, 1.601], [3.941, 10.071, 9.614], [3.838, 2.076, 3.865], [3.217, 6.793, 9.123], [6.392, 9.735, 9.002], [5.633, 10.27, 1.189], [5.894, 1.864, 9.523], [0.413, 6.162, 0.897], [4.11, 2.04, 7.794], [0.158, 8.112, 5.483], [5.47, 3.245, 2.239], [4.146, 0.104, 5.518], [1.551, 4.382, 4.993], [0.512, 7.022, 8.347], [6.851, 5.737, 6.399], [7.23, 3.169, 7.426], [5.751, 8.678, 6.277], [8.589, 0.945, 8.231], [2.542, 4.151, 7.898], [6.255, 3.016, 4.742], [2.053, 0.138, 4.17], [2.104, 5.296, 2.69], [9.957, 4.135, 2.555], [8.608, 8.539, 8.372], [4.218, 4.606, 4.202], [1.492, 1.912, 8.714], [6.893, 0.219, 4.638], [2.685, 8.496, 7.428], [8.363, 5.149, 8.416], [5.706, 5.244, 0.625], [10.26, 2.086, 4.471], [9.943, 3.342, 6.577], [8.172, 7.497, 4.805], [6.813, 5.386, 3.017], [5.318, 7.805, 0.359], [8.462, 9.856, 0.279], [6.19, 6.459, 8.744], [5.737, 8.395, 2.963], [5.424, 4.129, 8.293], [6.175, 1.101, 6.868], [7.818, 6.952, 0.635], [7.798, 3.757, 1.037], [10.255, 6.509, 3.498], [3.07, 6.709, 4.774]], "Si": [[2.584, 2.579, 7.644], [6.522, 4.407, 1.807], [8.109, 9.95, 9.007], [5.721, 2.428, 7.922], [5.776, 10.237, 5.789], [5.445, 0.387, 9.928], [0.793, 3.01, 5.492], [9.593, 7.88, 4.075], [2.697, 5.24, 4.202], [3.041, 1.178, 4.935], [4.961, 8.767, 1.637], [1.466, 2.173, 0.073], [4.993, 3.216, 3.799], [0.504, 5.514, 2.341], [2.628, 9.78, 0.37], [6.419, 6.611, 0.046], [9.165, 3.057, 1.617], [6.844, 4.932, 7.806], [1.941, 7.657, 8.627]], "Y": [[0.45, 0.706, 2.77], [4.839, 8.177, 8.215], [7.623, 10.061, 2.496], [6.169, 6.694, 4.54], [9.693, 7.831, 0.117], [2.242, 8.561, 5.328], [3.648, 4.715, 9.64], [9.008, 6.956, 6.959], [9.299, 3.017, 8.631], [7.994, 2.107, 5.509]]}}, "run_times": ["a learned potential's quench at 7 K/ps in LAMMPS, 4 melts to a run, 4 runs (400 atoms): 3,558 to 5,885 s each on 4 vCPUs (AMD EPYC).", "a learned potential's quench of 6 small cells in LAMMPS (80 atoms): 373 s on 4 vCPUs (AMD EPYC).", "r²SCAN relaxation, 6 runs (80 atoms): 33 to 110 s each on 16 vCPUs (Intel Xeon).", "r²SCAN single point, 6 runs (80 atoms): 7 to 18 s each on 16 vCPUs (Intel Xeon).", "HSE06 single point, 6 runs (80 atoms): 16 to 38 s each on 16 vCPUs (Intel Xeon)."]}